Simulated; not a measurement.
{"series": "The wires of NiSi2 (fluorite) along [110]", "what_changes": "the diameter, and with it the cross-section's shape and any surplus element", "about": "These values are gathered from the members' own records, and the series may have further members that aren't given here. A pair of members is compared in the methods that have both. The methods disagree on it if two put it in opposite orders, each by more than any stated margin, and it's otherwise too close to tell if one is within that margin. Signs are counted likewise. A percentage is null where the mean size is within the margin. Agreement between methods doesn't show that they're right.", "quantities": [{"quantity": "the ballistic conductance per area along [110], in 1/(fΩ m²)", "methods_and_checks": ["Plane-wave DFT in VASP, for perfect, free-standing cuts through the crystal, relaxed in r²SCAN in their shortest repeat, and scaled to each other method's lattice. Sizes are nominal. The ballistic conductance counts the open channels at 300 K, and isn't a resistivity. It hasn't been checked against measurements."], "members": [{"member": "0.47 nm, of Ni2Si3", "note": "It has moments in r²SCAN, unlike the bulk in these runs. r²SCAN tends to overestimate a metal's moments, so they may be too large or spurious. Its moments gain only 8 meV, on few k-points, and weren't checked on denser ones, which removed some such gains in other wires.", "r²SCAN": 1.13, "PBEsol": 1.36, "RPBE": 1.14}, {"member": "0.63 nm, of Ni3Si6", "r²SCAN": 1.22, "PBEsol": 1.18, "RPBE": 1.18}, {"member": "0.81 nm, of Ni5Si10", "note": "It has moments in r²SCAN, unlike the bulk in these runs. r²SCAN tends to overestimate a metal's moments, so they may be too large or spurious. Only r²SCAN's and RPBE's values are of a state with spin, as the other methods' final runs have none, which is part of their spread. In r²SCAN two starts ended in different states of the spins, and this is the lowest that we found. In RPBE two starts ended in different states of the spins. ", "r²SCAN": 0.58, "PBEsol": 0.613, "RPBE": 0.585}, {"member": "1.02 nm, of Ni8Si16", "r²SCAN": 0.551, "PBEsol": 0.576, "RPBE": 0.549}, {"member": "1.34 nm, of Ni14Si27", "r²SCAN": 0.44, "PBEsol": 0.434, "RPBE": 0.406}, {"member": "1.66 nm, of Ni21Si42", "r²SCAN": 0.538, "PBEsol": 0.545, "RPBE": 0.537}, {"member": "1.97 nm, of Ni30Si59", "r²SCAN": 0.528, "PBEsol": 0.497, "RPBE": 0.475}], "agreement": {"margin": 0.02, "all methods": {"on_each_member's_sign": {"agree": 7, "disagree": 0}, "on_each_pair's_order": {"agree": 18, "disagree": 1, "too_close_to_tell": 2}}, "PBEsol against r²SCAN": {"on_each_member's_sign": {"agree": 7, "disagree": 0}, "on_each_pair's_order": {"agree": 18, "disagree": 1, "too_close_to_tell": 2}, "mean_difference": 0.0311, "mean_absolute_difference_as_percent_of_the_mean_size": 7.5, "mean_absolute_difference_in_changes_between_members_as_percent_of_their_mean_size": 27.0}, "RPBE against r²SCAN": {"on_each_member's_sign": {"agree": 7, "disagree": 0}, "on_each_pair's_order": {"agree": 19, "disagree": 0, "too_close_to_tell": 2}, "mean_difference": -0.0164, "mean_absolute_difference_as_percent_of_the_mean_size": 2.9, "mean_absolute_difference_in_changes_between_members_as_percent_of_their_mean_size": 8.7}}}, {"quantity": "the excess energy over the bulk and any surplus element, for the nominal surface, in J/m²", "methods_and_checks": ["Plane-wave DFT in VASP, for perfect, free-standing cuts through the crystal, relaxed in r²SCAN in their shortest repeat, and scaled to each other method's lattice. Sizes are nominal. The ballistic conductance counts the open channels at 300 K, and isn't a resistivity. It hasn't been checked against measurements."], "members": [{"member": "0.47 nm, of Ni2Si3", "note": "It has moments in r²SCAN, unlike the bulk in these runs. r²SCAN tends to overestimate a metal's moments, so they may be too large or spurious. Its moments gain only 8 meV, on few k-points, and weren't checked on denser ones, which removed some such gains in other wires.", "r²SCAN": 1.73, "PBEsol": 1.82, "RPBE": 1.31}, {"member": "0.63 nm, of Ni3Si6", "r²SCAN": 1.69, "PBEsol": 1.75, "RPBE": 1.29}, {"member": "0.81 nm, of Ni5Si10", "note": "It has moments in r²SCAN, unlike the bulk in these runs. r²SCAN tends to overestimate a metal's moments, so they may be too large or spurious. Only r²SCAN's and RPBE's values are of a state with spin, as the other methods' final runs have none, which is part of their spread. In r²SCAN two starts ended in different states of the spins, and this is the lowest that we found. In RPBE two starts ended in different states of the spins. ", "r²SCAN": 1.65, "PBEsol": 1.73, "RPBE": 1.25}, {"member": "1.02 nm, of Ni8Si16", "r²SCAN": 1.54, "PBEsol": 1.6, "RPBE": 1.17}, {"member": "1.34 nm, of Ni14Si27", "r²SCAN": 1.47, "PBEsol": 1.54, "RPBE": 1.12}, {"member": "1.66 nm, of Ni21Si42", "r²SCAN": 1.5, "PBEsol": 1.56, "RPBE": 1.15}, {"member": "1.97 nm, of Ni30Si59", "r²SCAN": 1.44, "PBEsol": 1.52, "RPBE": 1.11}], "agreement": {"margin": 0.03, "all methods": {"on_each_member's_sign": {"agree": 7, "disagree": 0}, "on_each_pair's_order": {"agree": 16, "disagree": 0, "too_close_to_tell": 5}}, "PBEsol against r²SCAN": {"on_each_member's_sign": {"agree": 7, "disagree": 0}, "on_each_pair's_order": {"agree": 18, "disagree": 0, "too_close_to_tell": 3}, "mean_difference": 0.0714, "mean_absolute_difference_as_percent_of_the_mean_size": 4.5, "mean_absolute_difference_in_changes_between_members_as_percent_of_their_mean_size": 10.3}, "RPBE against r²SCAN": {"on_each_member's_sign": {"agree": 7, "disagree": 0}, "on_each_pair's_order": {"agree": 17, "disagree": 0, "too_close_to_tell": 4}, "mean_difference": -0.374, "mean_absolute_difference_as_percent_of_the_mean_size": 23.8, "mean_absolute_difference_in_changes_between_members_as_percent_of_their_mean_size": 28.8}}}]}